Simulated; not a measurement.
{"formula": "NaGd2RuO6", "space_group": "P2_1/c", "property": "Bader charges", "method": {"name": "r²SCAN, with Bader's analysis of the density", "program": "our DFT code", "known_error": "In our tests on over 100 crystals, our DFT code's and VASP's mean charges of an element differed by 0.01 e in the median, and by about 0.3 e at most, in perchlorates, where our DFT code's match a calculation with all the electrons."}, "notes": ["A Bader charge is not an oxidation state: in a salt it's usually smaller, and in an alloy it also counts how the atoms share the space.", "Our own script averages the atoms' charges, and gives any maximum of the density on a bond between two like atoms of a non-metal or metalloid to those atoms.", "The remaining notes are on the crystal's structure and ground state.", "r²SCAN can choose the wrong magnetic order, or give one to a crystal that really has none."], "caution": "The crystal's structure or ground state is in some doubt; see the notes after the results.", "structure": {"cell": {"a": 5.414, "b": 5.839, "c": 9.432, "beta": 123.83}, "sites": [["Na", "2a", 0, 0, 0], ["Gd", "4e", 0.2213, 0.0742, 0.745], ["Ru", "2d", 0.5, 0, 0.5], ["O", "4e", 0.1501, 0.1717, 0.4459], ["O", "4e", 0.2624, 0.7171, 0.4235], ["O", "4e", 0.402, 0.0588, 0.2703]], "relaxed_in": "r²SCAN", "starting_structure": "a guess, made by putting other elements into another crystal's structure, and relaxing or resizing it with learned potentials"}, "values": {"mean_charges_e": {"Na": 0.86, "Gd": 2.17, "Ru": 2.1, "O": -1.22}, "mean_basin_volumes_Å3": {"Na": 7.0, "Gd": 14.4, "Ru": 9.6, "O": 13.1}}, "ground_state": {"method": "r²SCAN", "program": "our DFT code", "energy_above_hull_meV_per_atom": 0, "magnetic_order": "antiferromagnetic"}, "notes_on_the_results": {"notes": ["The remaining notes are on the crystal's structure and ground state.", "Without a U, the gap in r²SCAN of a compound with moments on an open d shell can be several times too narrow.", "The ground state leaves out spin–orbit coupling, which is strong on Ru, and can change or remove the moments, and with them the order and any gap."]}, "run_times": {"this_property": ["Our DFT code, r²SCAN single point with Bader charges (40 atoms, 80 k-points, spin-polarised): 1.8 min on 16 vCPUs (Intel Xeon)."]}}